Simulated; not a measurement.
{"series": "Adsorption of PH3 on H-ended Ge", "what_changes": "the face", "about": "These values are gathered from the members' own records, and the series may have further members that aren't given here. A pair of members is compared in the methods that have both. The methods disagree on it if two put it in opposite orders, each by more than any stated margin, and it's otherwise too close to tell if one is within that margin. Signs are counted likewise. A percentage is null where the mean size is within the margin. Agreement between methods doesn't show that they're right.", "quantities": [{"quantity": "adsorption energy, in eV", "methods_and_checks": ["Plane-wave PAW DFT, with one adsorbate in a periodic slab's cell. A learned potential proposed the poses, r²SCAN+rVV10 relaxed the best, and the other functionals took its lowest structure, which they relaxed again on metals and left as it was elsewhere, so another form may be lower in them. Each value is for the lowest structure found in which the adsorbate stays whole, counted from the clean slab and the free adsorbate, and is negative for binding. A member that reacted in every start, or in effect in its lowest structure, is missing. Reactions weren't searched for and no barrier was calculated, so a member with no remark on a lower product may be only metastable too. Members can also differ in their cell, as each one's coverage shows, and unlike surfaces in their slab's thickness and in how fully they're ended."], "members": [{"member": "Ge(100)-(2×1), with one H on each dimer atom", "note": "0.8 per nm²; no bond to the surface; its class is unchecked against measurements", "r²SCAN+rVV10": -0.23, "rev-vdW-DF2": -0.21, "RPBE-D3": -0.2, "HSE06-D3": -0.34, "ωB97M-V": -0.31}, {"member": "Ge(110), with one H on each top Ge atom", "note": "0.7 per nm²; no bond to the surface; its class is unchecked against measurements", "r²SCAN+rVV10": -0.15, "rev-vdW-DF2": -0.15, "RPBE-D3": -0.16, "HSE06-D3": -0.22, "ωB97M-V": -0.18}, {"member": "Ge(111), with one H on each top Ge atom", "note": "0.8 per nm²; no bond to the surface; its class is unchecked against measurements", "r²SCAN+rVV10": -0.13, "rev-vdW-DF2": -0.13, "RPBE-D3": -0.14, "HSE06-D3": -0.22, "ωB97M-V": -0.17}], "agreement": {"margin": 0.05, "all methods": {"on_each_member's_sign": {"agree": 3, "disagree": 0}, "on_each_pair's_order": {"agree": 1, "disagree": 0, "too_close_to_tell": 2}}, "rev-vdW-DF2 against r²SCAN+rVV10": {"on_each_member's_sign": {"agree": 3, "disagree": 0}, "on_each_pair's_order": {"agree": 2, "disagree": 0, "too_close_to_tell": 1}, "mean_difference": 0.00667, "mean_absolute_difference_as_percent_of_the_mean_size": 3.9, "mean_absolute_difference_in_changes_between_members_as_percent_of_their_mean_size": 20.0}, "RPBE-D3 against r²SCAN+rVV10": {"on_each_member's_sign": {"agree": 3, "disagree": 0}, "on_each_pair's_order": {"agree": 1, "disagree": 0, "too_close_to_tell": 2}, "mean_difference": 0.00333, "mean_absolute_difference_as_percent_of_the_mean_size": 9.8, "mean_absolute_difference_in_changes_between_members_as_percent_of_their_mean_size": 40.0}, "HSE06-D3 against r²SCAN+rVV10": {"on_each_member's_sign": {"agree": 3, "disagree": 0}, "on_each_pair's_order": {"agree": 2, "disagree": 0, "too_close_to_tell": 1}, "mean_difference": -0.09, "mean_absolute_difference_as_percent_of_the_mean_size": 52.9, "mean_absolute_difference_in_changes_between_members_as_percent_of_their_mean_size": 40.0}, "ωB97M-V against r²SCAN+rVV10": {"on_each_member's_sign": {"agree": 3, "disagree": 0}, "on_each_pair's_order": {"agree": 2, "disagree": 0, "too_close_to_tell": 1}, "mean_difference": -0.05, "mean_absolute_difference_as_percent_of_the_mean_size": 29.4, "mean_absolute_difference_in_changes_between_members_as_percent_of_their_mean_size": 50.0}}}]}